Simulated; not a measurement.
{"reaction": "SiH(CH3)3 + Zn(C2H5)2 → SiH(CH2CH3)(CH3)2 + Zn(C2H5)(CH3)", "what": "Exchange of ligands in the gas: CH3 on Si changes places with C2H5 on the Zn of Zn(C2H5)2.", "about": "One reaction of two uncharged molecules in the gas. The first is a precursor for atomic layer or chemical vapour deposition, a fragment of one or the product of its earlier exchanges, and the other a co-reactant, etchant, by-product or radical that it may meet. Such reactions run where doses overlap, and are only analogues of those on a surface. The reaction was listed by rule, so the same pair may react faster in another way, and its molecules may never have been made. Each is taken as a monomer, though some, such as BH3 and many of Al's, dimerise. Formulas show which atoms are joined, and no multiple bonds.", "method": {"program": "PySCF 2.15.1, in Gaussian basis sets with density fitting. Elements beyond Kr have scalar-relativistic core potentials, and lighter ones no relativity.", "search": "The learned potential OrbMol-v2 searched each molecule's shapes, conformers and spins. It sought the path from random guesses with the bonds half made, and by drawing the free molecules together, and followed each saddle down on both sides. Isomers of one complex are taken to interconvert freely.", "structures": "The lowest few forms of each molecule and the lowest path's saddles were relaxed in ωB97X-D3(BJ), in def2-TZVP with def2-SVP on C and H. So were that path's intermediates, and the reactants' complex and the deepest one where the potential binds them by over 34 kJ/mol, in one whole spin. That functional also gave the harmonic vibrations (by finite differences), the dipoles, the Mayer bond orders and the Hirshfeld charges, whose free atoms are spherical, spin-restricted Hartree–Fock ones.", "energies": "Single points on those structures in def2-TZVPD, with no counterpoise correction. ωB97M-V is the main method, and each molecule has the spin that is lowest in it. Open shells are unrestricted, and so is a singlet saddle, pair's complex or molecule with a partly filled d shell, where ωB97X-D3(BJ) finds that lower. Those states were tested for stability only in that functional, from which the others start. The d⁰ molecules of Cr, Ru and Os were tested too, unless a doubt says otherwise, but are taken as open shells only where all four functionals prefer that by 8 kJ/mol or more, since exact exchange favours it. Other singlet molecules are restricted and untested. r²SCAN has no exact exchange, and usually puts barriers too low. Spin–orbit coupling is left out, but for the levels of free O, OH and halogen atoms, which are from separate first-order PBE0 runs in our DFT code.", "CCSD(T)": "On restricted Hartree–Fock orbitals with a frozen core, in def2-TZVPP, plus MP2's change on going to def2-QZVPP. It isn't extrapolated to a complete basis. Transition metals' outer s and p shells, and the d shells of Ga to Br and In to I, are correlated in these valence bases with no counterpoise correction, which overbinds their saddles and complexes (by up to 26 kJ/mol, or 39%, in a few tests in MP2).", "thermal_terms": "Ideal gases at 1 bar, of rigid rotors with unscaled harmonic vibrations, each in one conformer. The entropy of modes under about 100 cm⁻¹ is damped by Grimme's formula. All the methods share these terms.", "rates": "Transition-state theory from the free reactants over each saddle, with Eckart's tunnelling. That is in series with their meeting, as hard spheres 5 Å across, and with the products' parting, by detailed balance with such a meeting (or for a single product, with its falling apart at kT/h). They're forward rates, in the limit of high pressure, with any complex in a steady state. An error of 10 kJ/mol changes one eightfold at 300 °C. The shared entropies' error can be tenfold too, and isn't in the spread."}, "known_errors": ["Against measurements on small molecules, ωB97M-V missed three of our five marks. Its reaction enthalpies are off by 7 kJ/mol on average (8%) in 27 cases with no transition metal, which passed, and by 20 (24%) in 14 with one, which missed. Its 16 rates of abstraction are off threefold on average, which passed. Its 12 other rates are off twentyfold, and their changes between like cases by 106%, which missed. The worst are its only two of transition metals: Ti(NMe2)4 with NH3 is ten million times too slow, for no known reason, and Fe(CO)4 with H2, which changes spin, 20,000 times too fast. Its 20 activation energies are off by 7 kJ/mol (42%), which missed. In that order CCSD(T), which lacks that Ti case, is off by 6%, 16%, elevenfold, eightfold and 21%. Four more cases have no calculated rate. Nearly all the rates are of silanes and germanes, and none is of Mo, W, Ru, Rh or Ir, nor of an exchange between centres, a silylation, an addition to an oxo or a transfer of O.", "In 47 random cases with a rate, most of them small, a separate search from other random starts gave one over ten times higher in 1 (2%), by 300,000 times, and over ten times lower in 2.", "DFT refines only the potential's lowest saddle for a stage, unless that fails. "], "molecules": {"SiH(CH3)3": {"spin": "singlet", "reacting_bonds": ["Si–C 1.87 Å, order 1.11"], "charges_e": ["Si +0.36"], "dipole_D": 0.64, "symmetry_number": 3}, "Zn(C2H5)2": {"spin": "singlet", "reacting_bonds": ["Zn–C 1.96 Å, order 0.97"], "charges_e": ["Zn +0.48"], "dipole_D": 0.13, "symmetry_number": 2}, "SiH(CH2CH3)(CH3)2": {"spin": "singlet", "reacting_bonds": ["Si–C 1.88 Å, order 1.06"], "charges_e": ["Si +0.35"], "dipole_D": 0.65, "symmetry_number": 1}, "Zn(C2H5)(CH3)": {"spin": "singlet", "reacting_bonds": ["Zn–C 1.94 Å, order 1.01"], "charges_e": ["Zn +0.48"], "dipole_D": 0.09, "symmetry_number": 1}}, "reaction_enthalpy_at_298_K_kJ_mol": {"ωB97M-V": -9.9, "PW6B95-D3(BJ)": -8.6, "PBE0-D3(BJ)": -8.9, "r²SCAN-D4": -8.0, "CCSD(T)": -7.6, "range": "2.3 kJ/mol, 27% of their mean size", "signs": "agree"}, "of_which_zero_point_kJ_mol": -0.6, "reaction_entropy_at_298_K_J_mol_K": 17.3, "ωB97M-V_reaction_free_energy_at_1_bar_kJ_mol": {"100 °C": -16.2, "200 °C": -17.8, "300 °C": -19.3, "400 °C": -20.8}, "paths": [{"whole_spin": "singlet", "tries": 176, "path": "The lowest found. A lower one may exist.", "stages": [{"saddle_between": "the reactants' complex and the products' complex, by descents on the potential, whose saddle is like this one", "imaginary_mode_cm-1": "253i", "enthalpy_over_the_free_reactants_at_298_K_kJ_mol": {"ωB97M-V": 185.7, "PW6B95-D3(BJ)": 179.4, "PBE0-D3(BJ)": 177.9, "r²SCAN-D4": 175.5, "range": "10.2 kJ/mol, 6% of their mean size", "signs": "agree"}, "of_which_zero_point_kJ_mol": 3.1, "entropy_at_298_K_J_mol_K": -182.3, "parting": ["Si–C 2.15 Å, order 0.64", "Zn–C 2.12 Å, order 0.53"], "forming": ["Si–C 2.20 Å, order 0.56", "Zn–C 2.24 Å, order 0.41"], "other_bonds_between_the_two": ["Si–Zn 2.44 Å, order 0.27"], "charge_on_the_first_reactants_atoms_e": -0.16, "structure_Å": "C 0.00 0.00 0.00; H -0.49 -0.89 -0.42; H -0.75 0.80 0.09; H 0.21 -0.28 1.06; Si 1.12 0.79 -1.65; H 1.88 1.75 -2.56; C 2.12 -0.77 -2.07; H 3.20 -0.69 -1.82; H 1.73 -1.71 -1.64; H 2.09 -0.85 -3.17; C -0.51 0.93 -2.60; H -1.23 0.11 -2.42; H -0.28 0.97 -3.67; H -1.01 1.87 -2.34; Zn 2.19 0.16 0.44; C 3.32 -1.04 1.49; H 3.35 -0.68 2.53; H 4.36 -0.98 1.12; C 2.84 -2.50 1.45; H 1.81 -2.60 1.83; H 2.84 -2.90 0.42; H 3.47 -3.17 2.06; C 1.99 2.17 -0.18; H 1.83 2.22 0.92; H 1.11 2.75 -0.53; C 3.29 2.88 -0.56; H 4.15 2.43 -0.03; H 3.28 3.95 -0.31; H 3.47 2.78 -1.64"}]}], "rates": {"°C": [100, 200, 300, 400], "log10_rate_constant_cm3_per_molecule_and_s": {"ωB97M-V": [-42.0, -36.4, -32.7, -30.1], "PW6B95-D3(BJ)": [-41.1, -35.7, -32.1, -29.6], "PBE0-D3(BJ)": [-40.9, -35.5, -32.0, -29.5], "r²SCAN-D4": [-40.6, -35.3, -31.8, -29.3], "range": [1.4, 1.1, 0.9, 0.8]}, "ωB97M-V_log10_chance_per_collision": [-32.5, -27.0, -23.3, -20.7], "ωB97M-V_limited_at_300_°C_by": "a saddle", "ωB97M-V_tunnelling_factor_at_the_highest_saddle": [1.0, 1.0, 1.0, 1.0]}, "run_times": ["search over shapes, conformers and spins, with the learned potential OrbMol-v2, 4 runs (12 to 17 atoms): 16 to 31 s each on 4 vCPUs (AMD EPYC, Intel Xeon).", "ωB97X-D3(BJ) relaxations and vibrations, and single points in four functionals, in PySCF, 2 runs (12 to 14 atoms): 213 to 303 s each on 4 vCPUs (AMD EPYC, Intel Xeon).", "ωB97X-D3(BJ) relaxations and vibrations, and single points in four functionals, in PySCF, 2 runs (15 to 17 atoms): 277 to 303 s each on 8 vCPUs (AMD EPYC).", "search for a reaction's path, with the learned potential OrbMol-v2, 2 runs (29 atoms): 907 to 1,001 s each on 16 vCPUs (AMD EPYC, Intel Xeon).", "ωB97X-D3(BJ) saddle search and vibrations, and single points in four functionals, in PySCF (29 atoms): 3,618 s on 8 vCPUs (AMD EPYC).", "CCSD(T) in a triple-zeta basis, and MP2 in that and a quadruple-zeta one, in PySCF, 2 runs (12 to 14 atoms): 525 to 575 s each on 8 vCPUs (AMD EPYC, Intel Xeon).", "CCSD(T) in a triple-zeta basis, and MP2 in that and a quadruple-zeta one, in PySCF, 2 runs (15 to 17 atoms): 1,165 to 1,568 s each on 16 vCPUs (AMD EPYC)."]}